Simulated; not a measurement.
{"material": "Cmcm VB(010) on Pmn2₁ AgCu₂PS₄(010)", "family": "metals on semiconductors and insulators", "design": {"substrate": "AgCu2PS4", "film": "VB", "fit": 1}, "method": "One abrupt interface between two stoichiometric slabs in vacuum, at 0 K, with the film strained to the substrate. Indices are on the axes of each space group's standard setting. Each crystal was relaxed beforehand in r²SCAN+rVV10 in VASP. The learned potential PET-MAD ranked its faces and endings, and with D3 chose the arrangement, and but for magnetic metals and some other magnets set the film's thinning and inner displacements and each slab's far face, which DFT holds as they are. r²SCAN+rVV10 in our DFT code (PAW, 480 eV, dipole correction) relaxed up to 6 Å on each side of the interface, and the same atoms of each slab alone, for up to three pairs of endings. The values are those of the pair with the highest work of separation less the cost of its two cuts, which is the potential's less what the bare slabs gain in DFT. Band edges are those of the unstrained bulk crystals in HSE06, plus any spin–orbit shift from r²SCAN in VASP, lined up by the atoms' potentials in each slab's middle, and followed to the interface along any field there.", "check_against_measurements": {"summary": "The barriers were compared with published measurements on 249 pairs, whatever face was measured and with a pair's two barriers related by its measured gap, and were 0.45 eV off for electrons and 0.53 for holes (root mean square), with the largest misses on wide gaps. Their differences between two substrates under one metal beat predicting none, though for electrons only narrowly without the gaps of over 5 eV, but those between two metals on one substrate didn't: they were 0.44 eV off against 0.38, though 70% of those measured at 0.2 eV or more had the right sign. The works were compared with those of 62 pairs, mostly from liquid drops on ceramics or glass and then raised by 28% (the median by which the solid metals' calculated surface energies exceed their liquids' measured surface tensions), and were 0.76 J/m² too high on average, most of all on nitrides, SiC and diamond, and their differences were worse than predicting none (1.04 against 0.54 J/m²). The dipole is unchecked. Where two metals' barriers were calculated to differ by 0.65 eV or more, the measured difference was typically a third of that, so a ranking of metals is the calculation's, and may not hold in real contacts. The 25 electron barriers that were calculated at 0.6 eV or less, with 1.5 eV or more for holes, were 0.5 eV too low on average. About a fifth of the library was added after this comparison: most of its magnets, ordered alloys and semimetals, every crystal of over 24 atoms, and those with Pr, Nd or a noble gas. Eleven electron barriers with those metals, seven of them Cr's, were then 0.77 eV off, or 0.43 without Cr on BN, which was 2.2 eV too low. Three more were stopped unfinished.", "properties": {"electron barrier": {"bar": "missed, with an error in a change of substrate of 0.63 eV, against a bar of 0.40 and 1.31 for predicting no change", "least_change_taken_as_resolved": "0.65 eV"}, "hole barrier": {"bar": "missed, with an error in a change of substrate of 0.80 eV, against a bar of 0.40 and 1.71 for predicting no change", "least_change_taken_as_resolved": "0.8 eV"}}, "failed": {"a barrier's change between two metals on one substrate": "an error of 0.44 eV, against a bar of 0.40 and 0.38 for predicting no change", "work of separation": "an error in a change of 1.04 J/m², against a bar of 0.45 and 0.54 for predicting no change"}}, "known_limit": "Against measurements of liquid metals on crystals with a gap, this method's works of separation did worse than predicting no change. They are those of ideal, clean faces, and can be many times the measured ones, above all on diamond, SiC and nitrides.", "warnings": ["Nothing tests how far the two crystals would react in time, or whether this interface could be grown. Other faces, endings or oxygen contents can give very different values."], "caution": "Some of these results are doubtful; see the notes after them.", "substrate": {"formula": "AgCu2PS4", "space_group": "Pmn2_1", "lattice_lengths_A": [7.581, 6.244, 6.148], "face": "(010)", "cells_in_the_ending": 1, "outer_planes_before_relaxing": "Cu₂S₂, PS at 0.8 Å, AgS at 1.2 Å, AgS at 3.0 Å", "on_the_relaxed_bare_face": "each element's outermost atom lies at a depth of 0.0 Å for S, 0.8 Å for Cu, 0.9 Å for P and 1.2 Å for Ag", "hse06_gap_eV": 2.49, "r2scan_rvv10_gap_without_spin_orbit_coupling_eV": 1.58, "spin_orbit_coupling_included": true, "bare_ionisation_energy_eV": 5.96, "bare_electron_affinity_eV": 3.46}, "film": {"formula": "VB", "space_group": "Cmcm", "lattice_lengths_A": [3.031, 7.999, 2.955], "face": "(010)", "cells_in_the_ending": 1, "outer_planes_before_relaxing": "V, B at 0.7 Å, B at 1.7 Å, V at 2.4 Å", "on_the_relaxed_bare_face": "each element's outermost atom lies at a depth of 0.0 Å for V and 0.6 Å for B", "note": "The lattice lengths are the unstrained crystal's, and the bare levels the strained film's.", "bare_work_function_eV": 3.74}, "fit": "10 cells of VB(010) on 2 of AgCu₂PS₄(010), with [100] along [001], in 93.2 Å² and 216 atoms; the film is strained by +2.6% and +1.4% in the plane and −0.5% along its normal", "values": {"electron_barrier_eV": 1.58, "hole_barrier_eV": 0.91, "work_of_separation_J_per_m2": 2.88, "shortest_distance_across_A": 1.97, "interface_dipole_eV": -1.31}, "standard_errors": {}, "definitions": {"electron_barrier_eV": "The substrate's conduction edge less the Fermi level.", "hole_barrier_eV": "The Fermi level less the substrate's valence edge.", "work_of_separation_J_per_m2": "The energy to part the interface into two relaxed slabs, with the film still strained.", "shortest_distance_across_A": "The shortest distance between an atom of the substrate and one of the film.", "interface_dipole_eV": "How far joining raises the film's levels against the substrate's, from where a common vacuum level puts them."}, "search": ["the learned potential PET-MAD, with D3's dispersion, relaxed 32 placings of 2 pairs of endings, and has a work of separation of 3.07 J/m² for this one", "AgCu₂PS₄ ends, before relaxing and in one cell of its face, in Cu₂S₂, PS at 0.8 Å, AgS at 1.2 Å, AgS at 3.0 Å", "VB ends, before relaxing and in one cell of its face, in V, B at 0.7 Å, B at 1.7 Å, V at 2.4 Å"], "other_endings": ["in the same DFT with VB ending in B, V at 0.7 Å, V at 2.3 Å, B at 3.0 Å, which ranks 1.39 J/m² behind: electron barrier 1.28 eV, hole barrier 1.21 eV, dipole +0.63 eV and work of separation 1.85 J/m², with a bare work function of 5.37 eV for VB and B–S nearest across (its joined cell's furthest atom, of Cu, moved 1.60 Å; less sure, for a rearranged joined cell and the start of a reaction or of mixing)"], "bonding": "shortest distance across 1.97 Å (B–S, the film's atom first); contacts within 1.17 times their covalent radii and 0.7 Å of both atoms' shortest: B–S 2.1 per nm² at 1.97–2.03 Å, B–Cu 4.3 per nm² at 2.07–2.25 Å, V–S 16.1 per nm² at 2.31–2.53 Å, V–P 2.1 per nm² at 2.42–2.92 Å, V–Cu 17.2 per nm² at 2.54–2.83 Å, V–Ag 1.1 per nm² at 2.95 Å", "structure": {"cell_A": [[6.148, 0.0, 0.0], [0.0, 15.163, 0.0], [0.0, 0.0, 43.2]], "symbols": "S S Cu Cu S P Ag S S Ag P S Cu Cu S S S S Cu Cu S P Ag S S Ag P S Cu Cu S S S S Cu Cu S P Ag S S Ag P S Cu Cu S S S S Cu Cu S P Ag S S Ag P S Cu Cu S S S S Cu Cu S P Ag S S Ag P S Cu Cu S S S S Cu Cu S P Ag S S Ag P S Cu Cu S S V B B V V B B V V B B V V B B V V B B V V B B V V B B V V B B V V B B V V B B V V B B V V B B V V B B V V B B V V B B V V B B V V B B V V B B V V B B V V B B V V B B V V B B V V B B V V B B V V B B V V B B V V B B V V B B V V B B V V B B V", "substrate_atoms": 96, "positions_from_the_learned_potential_A": [[5.33, 2.13, 7.25], [5.33, 5.48, 7.26], [3.26, 1.99, 8.05], [3.26, 5.6, 8.05], [2.01, 3.8, 7.76], [6.1, 3.8, 8.16], [6.08, 0.01, 8.49], [2.46, 0.01, 8.67], [5.62, 3.79, 10.22], [3.07, 3.79, 10.22], [3.05, 0.0, 10.67], [5.11, 15.16, 10.86], [0.01, 1.93, 11.39], [0.01, 5.64, 11.39], [2.28, 1.7, 11.56], [2.28, 5.89, 11.56], [5.36, 2.12, 13.56], [5.36, 5.47, 13.56], [3.1, 1.88, 13.7], [3.1, 5.71, 13.7], [2.03, 3.79, 14.29], [6.12, 3.79, 14.5], [0.01, 0.0, 14.75], [2.51, 0.0, 14.85], [5.58, 3.79, 16.5], [3.09, 3.79, 16.6], [3.05, 0.0, 16.85], [5.11, 0.0, 17.06], [0.03, 1.92, 17.65], [0.03, 5.67, 17.65], [2.29, 1.68, 17.79], [2.29, 5.91, 17.79], [5.4, 2.08, 19.81], [5.31, 5.52, 19.71], [3.12, 1.77, 19.93], [3.04, 5.9, 20.08], [2.05, 3.83, 20.03], [0.06, 3.85, 20.55], [5.99, 0.02, 21.61], [2.32, 0.0, 21.13], [5.89, 4.17, 22.52], [3.32, 3.49, 22.05], [3.76, 0.14, 22.67], [0.3, 0.32, 24.63], [0.37, 3.4, 24.42], [0.3, 6.18, 24.32], [3.35, 1.83, 23.93], [3.34, 5.02, 24.0], [5.33, 9.71, 7.25], [5.33, 13.06, 7.26], [3.26, 9.57, 8.05], [3.26, 13.18, 8.05], [2.01, 11.38, 7.76], [6.1, 11.38, 8.16], [6.08, 7.6, 8.49], [2.46, 7.59, 8.67], [5.62, 11.37, 10.22], [3.07, 11.38, 10.22], [3.05, 7.58, 10.67], [5.11, 7.58, 10.86], [0.01, 9.52, 11.39], [0.01, 13.23, 11.39], [2.28, 9.28, 11.56], [2.28, 13.47, 11.56], [5.36, 9.7, 13.56], [5.36, 13.05, 13.56], [3.1, 9.46, 13.7], [3.1, 13.29, 13.7], [2.03, 11.37, 14.29], [6.12, 11.37, 14.5], [0.01, 7.58, 14.75], [2.51, 7.58, 14.85], [5.58, 11.37, 16.5], [3.09, 11.37, 16.6], [3.05, 7.58, 16.85], [5.11, 7.58, 17.06], [0.03, 9.5, 17.65], [0.03, 13.25, 17.65], [2.29, 9.26, 17.79], [2.29, 13.49, 17.79], [5.3, 9.66, 19.8], [5.34, 13.06, 19.86], [3.0, 9.33, 20.03], [3.04, 13.29, 19.96], [2.02, 11.32, 20.63], [6.06, 11.34, 20.75], [0.18, 7.58, 20.91], [2.58, 7.49, 21.59], [5.41, 11.28, 22.74], [2.55, 11.54, 23.05], [2.34, 6.81, 23.69], [5.41, 7.85, 23.42], [0.28, 9.68, 24.24], [0.35, 12.33, 24.37], [3.27, 9.62, 24.67], [3.37, 13.73, 24.0], [4.89, 6.4, 35.95], [0.28, 4.88, 35.42], [0.28, 6.4, 34.41], [1.82, 4.89, 33.75], [0.28, 6.4, 32.1], [4.89, 4.89, 31.45], [4.89, 6.4, 30.44], [0.28, 4.89, 29.78], [4.91, 6.41, 28.12], [0.28, 4.88, 27.45], [0.28, 6.38, 26.45], [1.9, 4.9, 25.86], [1.82, 6.4, 35.95], [3.36, 4.88, 35.42], [3.36, 6.4, 34.41], [4.89, 4.89, 33.75], [3.36, 6.4, 32.1], [1.82, 4.89, 31.45], [1.82, 6.4, 30.44], [3.36, 4.89, 29.79], [1.81, 6.41, 28.12], [3.36, 4.89, 27.51], [3.37, 6.43, 26.54], [4.8, 4.89, 25.86], [4.89, 9.43, 35.95], [0.28, 7.92, 35.42], [0.28, 9.44, 34.41], [1.82, 7.92, 33.75], [0.28, 9.44, 32.1], [4.89, 7.92, 31.45], [4.89, 9.44, 30.44], [0.28, 7.92, 29.78], [4.92, 9.43, 28.13], [0.29, 7.92, 27.39], [0.28, 9.45, 26.44], [1.91, 7.93, 25.74], [1.82, 9.43, 35.95], [3.36, 7.92, 35.42], [3.36, 9.44, 34.41], [4.89, 7.92, 33.75], [3.36, 9.44, 32.1], [1.82, 7.92, 31.45], [1.82, 9.44, 30.44], [3.36, 7.92, 29.79], [1.8, 9.43, 28.13], [3.37, 7.92, 27.48], [3.36, 9.45, 26.64], [4.89, 7.93, 25.71], [4.89, 12.47, 35.95], [0.28, 10.95, 35.42], [0.28, 12.47, 34.41], [1.82, 10.95, 33.75], [0.28, 12.47, 32.1], [4.89, 10.95, 31.45], [4.89, 12.47, 30.44], [0.28, 10.95, 29.79], [4.9, 12.48, 28.15], [0.28, 10.96, 27.47], [0.28, 12.49, 26.47], [1.86, 10.97, 25.93], [1.82, 12.47, 35.95], [3.36, 10.95, 35.42], [3.36, 12.47, 34.41], [4.89, 10.95, 33.75], [3.36, 12.47, 32.1], [1.82, 10.95, 31.45], [1.82, 12.47, 30.44], [3.36, 10.95, 29.8], [1.8, 12.48, 28.15], [3.35, 10.97, 27.55], [3.35, 12.46, 26.57], [4.84, 10.98, 25.92], [4.89, 0.34, 35.95], [0.28, 13.98, 35.42], [0.28, 0.34, 34.41], [1.82, 13.98, 33.75], [0.28, 0.34, 32.1], [4.89, 13.98, 31.45], [4.89, 0.34, 30.44], [0.28, 13.99, 29.79], [4.89, 0.34, 28.15], [0.28, 13.97, 27.48], [0.28, 0.33, 26.59], [1.87, 13.98, 25.84], [1.82, 0.34, 35.95], [3.36, 13.98, 35.42], [3.36, 0.34, 34.41], [4.89, 13.98, 33.75], [3.36, 0.34, 32.1], [1.82, 13.98, 31.45], [1.82, 0.34, 30.44], [3.36, 13.99, 29.8], [1.82, 0.34, 28.15], [3.35, 13.98, 27.51], [3.36, 0.32, 26.57], [4.84, 13.98, 25.85], [4.89, 3.37, 35.95], [0.28, 1.85, 35.42], [0.28, 3.37, 34.41], [1.82, 1.85, 33.75], [0.28, 3.37, 32.1], [4.89, 1.85, 31.45], [4.89, 3.37, 30.44], [0.28, 1.85, 29.79], [4.9, 3.36, 28.13], [0.28, 1.86, 27.46], [0.29, 3.36, 26.47], [1.9, 1.79, 25.83], [1.82, 3.37, 35.95], [3.36, 1.85, 35.42], [3.36, 3.37, 34.41], [4.89, 1.85, 33.75], [3.36, 3.37, 32.1], [1.82, 1.85, 31.45], [1.82, 3.37, 30.44], [3.36, 1.85, 29.8], [1.81, 3.37, 28.13], [3.36, 1.85, 27.5], [3.36, 3.36, 26.55], [4.82, 1.81, 25.82]], "relaxed_positions_A": [[5.33, 2.13, 7.25], [5.33, 5.48, 7.26], [3.26, 1.99, 8.05], [3.26, 5.6, 8.05], [2.01, 3.8, 7.76], [6.1, 3.8, 8.16], [6.08, 0.01, 8.49], [2.46, 0.01, 8.67], [5.62, 3.79, 10.22], [3.07, 3.79, 10.22], [3.05, 0.0, 10.67], [5.11, 15.16, 10.86], [0.01, 1.93, 11.39], [0.01, 5.64, 11.39], [2.28, 1.7, 11.56], [2.28, 5.89, 11.56], [5.36, 2.12, 13.56], [5.36, 5.47, 13.56], [3.1, 1.88, 13.7], [3.1, 5.71, 13.7], [2.03, 3.79, 14.29], [6.12, 3.79, 14.5], [0.01, 0.0, 14.75], [2.51, 0.0, 14.85], [5.58, 3.79, 16.5], [3.09, 3.79, 16.6], [3.05, 0.0, 16.85], [5.11, 0.0, 17.06], [0.03, 1.92, 17.65], [0.03, 5.67, 17.65], [2.29, 1.68, 17.79], [2.29, 5.91, 17.79], [5.39, 2.02, 19.8], [5.28, 5.48, 19.69], [3.13, 1.75, 19.94], [2.98, 5.86, 20.09], [2.0, 3.79, 19.97], [0.03, 3.8, 20.54], [6.03, 0.05, 21.62], [2.37, 0.0, 21.18], [5.92, 4.2, 22.51], [3.34, 3.56, 21.98], [3.8, 0.17, 22.71], [0.3, 0.31, 24.65], [0.4, 3.47, 24.43], [0.29, 6.2, 24.37], [3.37, 1.88, 23.91], [3.32, 4.99, 24.01], [5.33, 9.71, 7.25], [5.33, 13.06, 7.26], [3.26, 9.57, 8.05], [3.26, 13.18, 8.05], [2.01, 11.38, 7.76], [6.1, 11.38, 8.16], [6.08, 7.6, 8.49], [2.46, 7.59, 8.67], [5.62, 11.37, 10.22], [3.07, 11.38, 10.22], [3.05, 7.58, 10.67], [5.11, 7.58, 10.86], [0.01, 9.52, 11.39], [0.01, 13.23, 11.39], [2.28, 9.28, 11.56], [2.28, 13.47, 11.56], [5.36, 9.7, 13.56], [5.36, 13.05, 13.56], [3.1, 9.46, 13.7], [3.1, 13.29, 13.7], [2.03, 11.37, 14.29], [6.12, 11.37, 14.5], [0.01, 7.58, 14.75], [2.51, 7.58, 14.85], [5.58, 11.37, 16.5], [3.09, 11.37, 16.6], [3.05, 7.58, 16.85], [5.11, 7.58, 17.06], [0.03, 9.5, 17.65], [0.03, 13.25, 17.65], [2.29, 9.26, 17.79], [2.29, 13.49, 17.79], [5.32, 9.65, 19.81], [5.37, 13.08, 19.85], [3.05, 9.42, 19.98], [3.08, 13.3, 19.96], [2.02, 11.34, 20.65], [6.07, 11.35, 20.76], [0.12, 7.53, 20.88], [2.54, 7.47, 21.59], [5.35, 11.34, 22.72], [2.44, 11.54, 23.1], [2.33, 6.8, 23.68], [5.42, 7.86, 23.44], [0.29, 9.69, 24.25], [0.31, 12.27, 24.4], [3.27, 9.63, 24.67], [3.42, 13.73, 24.01], [4.89, 6.41, 36.0], [0.28, 4.89, 35.47], [0.28, 6.41, 34.46], [1.82, 4.89, 33.8], [0.28, 6.41, 32.15], [4.89, 4.89, 31.5], [4.89, 6.41, 30.49], [0.28, 4.89, 29.82], [4.92, 6.42, 28.16], [0.28, 4.88, 27.49], [0.28, 6.39, 26.51], [1.89, 4.93, 25.88], [1.82, 6.41, 36.0], [3.36, 4.89, 35.47], [3.36, 6.41, 34.46], [4.89, 4.89, 33.8], [3.36, 6.41, 32.15], [1.82, 4.89, 31.5], [1.82, 6.41, 30.49], [3.36, 4.89, 29.83], [1.81, 6.43, 28.15], [3.36, 4.9, 27.53], [3.38, 6.45, 26.57], [4.82, 4.89, 25.88], [4.89, 9.44, 36.0], [0.28, 7.92, 35.47], [0.28, 9.44, 34.46], [1.82, 7.92, 33.8], [0.28, 9.44, 32.15], [4.89, 7.92, 31.5], [4.89, 9.44, 30.49], [0.28, 7.93, 29.82], [4.91, 9.43, 28.18], [0.28, 7.93, 27.43], [0.28, 9.47, 26.49], [1.92, 7.95, 25.76], [1.82, 9.44, 36.0], [3.36, 7.92, 35.47], [3.36, 9.44, 34.46], [4.89, 7.92, 33.8], [3.36, 9.44, 32.15], [1.82, 7.92, 31.5], [1.82, 9.44, 30.49], [3.36, 7.92, 29.83], [1.8, 9.44, 28.17], [3.37, 7.92, 27.53], [3.36, 9.45, 26.69], [4.86, 7.97, 25.73], [4.89, 12.47, 36.0], [0.28, 10.95, 35.47], [0.28, 12.47, 34.46], [1.82, 10.96, 33.8], [0.28, 12.47, 32.15], [4.89, 10.96, 31.5], [4.89, 12.47, 30.49], [0.28, 10.96, 29.83], [4.89, 12.48, 28.19], [0.27, 10.97, 27.5], [0.26, 12.5, 26.51], [1.88, 10.98, 25.94], [1.82, 12.47, 36.0], [3.36, 10.95, 35.47], [3.36, 12.47, 34.46], [4.89, 10.96, 33.8], [3.36, 12.47, 32.15], [1.82, 10.96, 31.5], [1.82, 12.47, 30.49], [3.36, 10.96, 29.85], [1.81, 12.48, 28.18], [3.36, 10.97, 27.58], [3.36, 12.46, 26.58], [4.81, 10.97, 25.93], [4.89, 0.34, 36.0], [0.28, 13.99, 35.47], [0.28, 0.34, 34.46], [1.82, 13.99, 33.8], [0.28, 0.34, 32.15], [4.89, 13.99, 31.5], [4.89, 0.34, 30.49], [0.28, 13.99, 29.83], [4.89, 0.34, 28.18], [0.28, 13.98, 27.53], [0.28, 0.34, 26.62], [1.84, 13.98, 25.84], [1.82, 0.34, 36.0], [3.36, 13.99, 35.47], [3.36, 0.34, 34.46], [4.89, 13.99, 33.8], [3.36, 0.34, 32.15], [1.82, 13.99, 31.5], [1.82, 0.34, 30.49], [3.36, 13.99, 29.83], [1.83, 0.34, 28.18], [3.35, 13.98, 27.52], [3.36, 0.33, 26.59], [4.87, 13.99, 25.86], [4.89, 3.37, 36.0], [0.28, 1.86, 35.47], [0.28, 3.38, 34.46], [1.82, 1.86, 33.8], [0.28, 3.38, 32.15], [4.89, 1.86, 31.5], [4.89, 3.38, 30.49], [0.28, 1.86, 29.83], [4.89, 3.37, 28.17], [0.28, 1.87, 27.5], [0.28, 3.36, 26.5], [1.88, 1.8, 25.84], [1.82, 3.37, 36.0], [3.36, 1.86, 35.47], [3.36, 3.38, 34.46], [4.89, 1.86, 33.8], [3.36, 3.38, 32.15], [1.82, 1.86, 31.5], [1.82, 3.38, 30.49], [3.36, 1.86, 29.83], [1.82, 3.37, 28.16], [3.36, 1.86, 27.52], [3.35, 3.36, 26.57], [4.83, 1.83, 25.83]], "largest_force_eV_per_A": 0.029}, "notes_on_the_results": {"warnings": ["The joined cell has rearranged, moving an atom of S in AgCu₂PS₄ by 1.9 Å, and another search could end elsewhere.", "The crystals have begun to react or mix, and the values include that. These atoms have lost at least half of their shortest bonds to their own crystal, and are bonded to the other: 2 S of AgCu₂PS₄ (from Cu to B), 2 Cu of AgCu₂PS₄ (from S to B), 3 S of AgCu₂PS₄ (from Cu to V) and 1 P of AgCu₂PS₄ (from S to V)."]}, "run_times": ["structure search with the learned potential PET-MAD and D3 (216 atoms): 565 s on 16 vCPUs (AMD EPYC).", "r²SCAN+rVV10 potentials and edges of a bulk crystal in our DFT code (16 atoms): 9 s on 16 vCPUs (AMD EPYC).", "HSE06 band edges of a bulk crystal in our DFT code (16 atoms): 15 s on 16 vCPUs (AMD EPYC).", "r²SCAN+rVV10 relaxation of a slab in our DFT code, 4 runs (96 to 216 atoms): 168 to 1,209 s each on 16 vCPUs (AMD EPYC, Intel Xeon).", "r²SCAN+rVV10 single point of a slab in our DFT code, 4 runs (96 to 216 atoms): 80 to 865 s each on 16 vCPUs (AMD EPYC, Intel Xeon).", "r²SCAN+rVV10 relaxation of a slab in our DFT code (120 atoms): 669 s on 16 vCPUs (Intel Xeon).", "r²SCAN+rVV10 single point of a slab in our DFT code (120 atoms): 218 s on 16 vCPUs (AMD EPYC)."]}